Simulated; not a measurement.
{"reaction": "Ru(EtCp)2 + H → Ru(cyclo[C(CHCH3)CHCHCHCH])(EtCp) + H2", "what": "Abstraction in the gas: H takes H from C.", "abbreviations": {"EtCp": "ethylcyclopentadienyl, C7H9"}, "about": "One reaction of two uncharged molecules in the gas. The first is a precursor for atomic layer or chemical vapour deposition, a fragment of one or the product of its earlier exchanges, and the other a co-reactant, etchant, by-product or radical that it may meet. Such reactions run where doses overlap, and are only analogues of those on a surface. The reaction was listed by rule, so the same pair may react faster in another way, and its molecules may never have been made. Each is taken as a monomer, though some, such as BH3 and many of Al's, dimerise. Formulas show which atoms are joined, and no multiple bonds.", "method": {"program": "PySCF 2.15.1, in Gaussian basis sets with density fitting. Elements beyond Kr have scalar-relativistic core potentials, and lighter ones no relativity.", "search": "The learned potential OrbMol-v2 searched each molecule's shapes, conformers and spins. It sought the path from random guesses with the bonds half made, and by drawing the free molecules together, and followed each saddle down on both sides. Isomers of one complex are taken to interconvert freely.", "structures": "The lowest few forms of each molecule and the lowest path's saddles were relaxed in ωB97X-D3(BJ), in def2-TZVP with def2-SVP on C and H. So were that path's intermediates, and the reactants' complex and the deepest one where the potential binds them by over 34 kJ/mol, in one whole spin. That functional also gave the harmonic vibrations (by finite differences), the dipoles, the Mayer bond orders and the Hirshfeld charges, whose free atoms are spherical, spin-restricted Hartree–Fock ones.", "energies": "Single points on those structures in def2-TZVPD, with no counterpoise correction. ωB97M-V is the main method, and each molecule has the spin that is lowest in it. Open shells are unrestricted, and so is a singlet saddle, pair's complex or molecule with a partly filled d shell, where ωB97X-D3(BJ) finds that lower. Those states were tested for stability only in that functional, from which the others start. The d⁰ molecules of Cr, Ru and Os were tested too, unless a doubt says otherwise, but are taken as open shells only where all four functionals prefer that by 8 kJ/mol or more, since exact exchange favours it. Other singlet molecules are restricted and untested. r²SCAN has no exact exchange, and usually puts barriers too low. Spin–orbit coupling is left out, but for the levels of free O, OH and halogen atoms, which are from separate first-order PBE0 runs in our DFT code.", "thermal_terms": "Ideal gases at 1 bar, of rigid rotors with unscaled harmonic vibrations, each in one conformer. The entropy of modes under about 100 cm⁻¹ is damped by Grimme's formula. All the methods share these terms.", "rates": "Transition-state theory from the free reactants over each saddle, with Eckart's tunnelling. That is in series with their meeting, as hard spheres 5 Å across, and with the products' parting, by detailed balance with such a meeting (or for a single product, with its falling apart at kT/h). They're forward rates, in the limit of high pressure, with any complex in a steady state. An error of 10 kJ/mol changes one eightfold at 300 °C. The shared entropies' error can be tenfold too, and isn't in the spread."}, "known_errors": ["Against measurements on small molecules, ωB97M-V missed three of our five marks. Its reaction enthalpies are off by 7 kJ/mol on average (8%) in 27 cases with no transition metal, which passed, and by 20 (24%) in 14 with one, which missed. Its 16 rates of abstraction are off threefold on average, which passed. Its 12 other rates are off twentyfold, and their changes between like cases by 106%, which missed. The worst are its only two of transition metals: Ti(NMe2)4 with NH3 is ten million times too slow, for no known reason, and Fe(CO)4 with H2, which changes spin, 20,000 times too fast. Its 20 activation energies are off by 7 kJ/mol (42%), which missed. In that order CCSD(T), which lacks that Ti case, is off by 6%, 16%, elevenfold, eightfold and 21%. Four more cases have no calculated rate. Nearly all the rates are of silanes and germanes, and none is of Mo, W, Ru, Rh or Ir, nor of an exchange between centres, a silylation, an addition to an oxo or a transfer of O.", "In 47 random cases with a rate, most of them small, a separate search from other random starts gave one over ten times higher in 1 (2%), by 300,000 times, and over ten times lower in 2.", "DFT refines only the potential's lowest saddle for a stage, unless that fails. "], "molecules": {"Ru(EtCp)2": {"spin": "singlet", "reacting_bonds": ["C–H 1.10 Å, order 0.94"], "charges_e": ["Ru +0.30", "C -0.07"], "dipole_D": 0.2, "symmetry_number": 2}, "H": {"spin": "doublet", "dipole_D": 0.0, "symmetry_number": 1}, "Ru(cyclo[C(CHCH3)CHCHCHCH])(EtCp)": {"spin": "doublet", "charges_e": ["Ru +0.30"], "dipole_D": 0.5, "symmetry_number": 1}, "H2": {"spin": "singlet", "reacting_bonds": ["H–H 0.76 Å, order 1.00"], "dipole_D": 0.0, "symmetry_number": 2}}, "reaction_enthalpy_at_298_K_kJ_mol": {"ωB97M-V": -52.3, "PW6B95-D3(BJ)": -62.3, "PBE0-D3(BJ)": -54.7, "r²SCAN-D4": -77.3, "range": "25.0 kJ/mol, 41% of their mean size", "signs": "agree"}, "of_which_zero_point_kJ_mol": -11.8, "reaction_entropy_at_298_K_J_mol_K": 34.6, "ωB97M-V_reaction_free_energy_at_1_bar_kJ_mol": {"100 °C": -65.2, "200 °C": -68.7, "300 °C": -72.4, "400 °C": -76.1}, "paths": [{"whole_spin": "doublet", "tries": 224, "path": "The lowest found. A lower one may exist.", "stages": [{"saddle_between": "the reactants' complex and the products' complex, by descents on the potential, whose saddle is like this one", "imaginary_mode_cm-1": "1355i", "enthalpy_over_the_free_reactants_at_298_K_kJ_mol": {"ωB97M-V": 23.1, "PW6B95-D3(BJ)": 11.4, "PBE0-D3(BJ)": 8.6, "r²SCAN-D4": -8.6, "range": "31.7 kJ/mol, 245% of their mean size", "signs": "differ"}, "of_which_zero_point_kJ_mol": -6.4, "entropy_at_298_K_J_mol_K": -95.6, "parting": ["C–H 1.29 Å, order 0.54"], "forming": ["H–H 0.99 Å, order 0.43"], "charge_on_the_first_reactants_atoms_e": 0.03, "spin_on_them": 0.55, "structure_Å": "Ru 0.00 0.00 0.00; C -2.64 1.15 2.96; H -2.47 2.20 3.26; H -3.54 0.80 3.48; H -1.79 0.56 3.33; C -2.78 1.03 1.46; H -3.70 1.51 1.08; H -3.08 -0.22 1.25; C -1.59 1.36 0.63; C -0.32 1.84 1.11; H -0.05 2.00 2.15; C 0.51 2.11 -0.03; H 1.52 2.50 0.00; C -0.24 1.79 -1.21; H 0.11 1.88 -2.23; C -1.53 1.32 -0.80; H -2.33 1.00 -1.46; C 0.49 -1.22 3.65; H 1.54 -1.52 3.72; H 0.46 -0.15 3.40; H 0.04 -1.35 4.65; C -0.26 -2.03 2.60; H -1.34 -1.80 2.63; H -0.17 -3.11 2.83; C 0.22 -1.81 1.19; C -0.51 -2.10 0.00; H -1.53 -2.48 -0.04; C 0.32 -1.82 -1.13; H 0.04 -1.94 -2.18; C 1.57 -1.34 -0.65; H 2.43 -1.04 -1.25; C 1.52 -1.34 0.79; H 2.32 -1.03 1.45; H -3.35 -1.17 1.18"}], "lowest_complexes_found": [{"what": "the reactants' complex", "enthalpy_over_the_free_reactants_at_298_K_kJ_mol": {"ωB97M-V": 1.0, "PW6B95-D3(BJ)": -1.3, "PBE0-D3(BJ)": -1.4, "r²SCAN-D4": -2.2, "range": "3.2 kJ/mol, of values near zero", "signs": "too near zero to tell"}, "entropy_at_298_K_J_mol_K": -60.6, "parting": ["C–H 1.10 Å, order 0.94"], "forming": ["H–H 2.94 Å, order 0.00"], "charge_on_the_first_reactants_atoms_e": -0.03, "spin_on_them": 0.04}]}], "rates": {"°C": [100, 200, 300, 400], "log10_rate_constant_cm3_per_molecule_and_s": {"ωB97M-V": [-14.1, -13.4, -12.9, -12.5], "PW6B95-D3(BJ)": [-12.5, -12.1, -11.8, -11.6], "PBE0-D3(BJ)": [-12.1, -11.8, -11.6, -11.4], "r²SCAN-D4": [-10.2, -10.2, -10.2, -10.2], "range": [3.9, 3.2, 2.7, 2.3]}, "ωB97M-V_log10_chance_per_collision": [-5.4, -4.8, -4.3, -3.9], "ωB97M-V_limited_at_300_°C_by": "a saddle", "ωB97M-V_tunnelling_factor_at_the_highest_saddle": [3.4, 2.1, 1.7, 1.5]}, "run_times": ["search over shapes, conformers and spins, with the learned potential OrbMol-v2, 2 runs (32 to 33 atoms): 258 to 310 s each on 16 vCPUs (AMD EPYC).", "ωB97X-D3(BJ) relaxations and vibrations, and single points in four functionals, in PySCF, 2 runs (32 to 33 atoms): 4,807 to 10,346 s each on 16 vCPUs (AMD EPYC).", "ωB97X-D3(BJ) relaxations and vibrations, and single points in four functionals, in PySCF, 2 runs (1 to 2 atoms): 3 to 8 s each on 4 vCPUs (AMD EPYC).", "search over shapes, conformers and spins, with the learned potential OrbMol-v2 (2 atoms): 12 s on 4 vCPUs (Intel Xeon).", "search for a reaction's path, with the learned potential OrbMol-v2, 2 runs (34 atoms): 990 to 1,149 s each on 16 vCPUs (AMD EPYC, Intel Xeon).", "ωB97X-D3(BJ) saddle search and vibrations, and single points in four functionals, in PySCF (34 atoms): 6,847 s on 16 vCPUs (Intel Xeon).", "ωB97X-D3(BJ) relaxation of a complex, its vibrations, and single points in four functionals, in PySCF (34 atoms): 8,174 s on 16 vCPUs (AMD EPYC)."]}